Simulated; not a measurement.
{"property": "structure and energy of a dislocation's core", "host": "BAs", "host_structure": "zinc-blende", "dislocation": "perfect 60° dislocation", "burgers_vector": "1/2⟨110⟩, 3.38 Å long", "line": "⟨110⟩", "glide_plane": "{111}", "form": "glide set, with a 5/7 ring and a single period (rings as seen along the line)", "series": "The perfect 60° dislocation by host and by form, and the dislocations of BAs.", "cell": "A periodic cell of 288 atoms, 6.8 Å long along the line, has two straight dislocations of opposite sign. Each lies 17 Å from the nearest other, and the cell was strained to cancel its mean stress, except along the line. They were begun undissociated, and the cell is too small for widely split partials. The two cores are chemically unlike, and can carry opposite charges, which shifts each one's electrostatic potential.", "method": "Plane-wave PAW DFT, at 0 K, with no vibrations or spin–orbit coupling. Every run has a cutoff of 330 eV (the middle of its fade, and below the program's default for many elements), with the DFT code's larger frozen core for As, and Gaussian smearing of 0.01 eV. r²SCAN relaxed the structures, at its own lattice. The values in HSE06 and a dielectric-dependent r²SCAN hybrid (10.7% exact exchange, which is 1/ε∞ in r²SCAN) are single points on those. Each supercell's energy follows the DFT code's search for lower electronic states, magnetic ones included. Forces are under 0.005 eV/Å on a 1×1×2 k-mesh that is shifted by a quarter step. The final energies and bands are on Γ-centred meshes, of 1×1×6 in r²SCAN, and 1×1×4 in HSE06 and the dielectric-dependent r²SCAN hybrid.", "search": "Classical potentials, fitted to other crystals of this sort or to this one, relaxed 9527 starts from elasticity, some after heating. DFT relaxed 4 of their low or well-known forms. The learned potential PET-MAD then relaxed 320 random leaps from the lowest, and DFT relaxed 2 of its other forms. Only neutral, stoichiometric cells of this period were tried.", "definition": "Energies are for each Å of one dislocation, as the mean of the two. The excess is over the same atoms in the perfect crystal, and depends on this cell. The core's energy is that less the array's anisotropic elastic energy, such that a lone dipole of width d along x has 2 E_core + 2 K ln(d/b). So it depends on the choice of b as the core's radius. The excess volume is the cell's over the crystal's for the same atoms, at the crystal's length along the line. Forms are compared by the core's energy, with r²SCAN's elastic energies in every method.", "known_errors": "This kind of calculation missed its check against measurements. Only 4 of 11 HSE06 level depths were within a factor of 1.5 (median error 61%), and those of partials in CdTe, ZnSe and GaN, which charge each other in these cells, were 680–850% too deep. r²SCAN matched 9 of 11 imaged forms, no better than guessing, missing AlN's edge and GaN's mixed core. Two spacings in CdTe were 1% and 11% too wide. Energies and bond lengths are unchecked. For the lowest forms of 12 partials and Lomer dislocations, a cell with 1.8 times the atoms changed the core's energy by 0.005 eV/Å (2%) on average, and the array's HSE06 gap by 0.05 eV (5%). Split and metallic cores can change several times as much. In 19 random cases, twice as many leaps from another seed found a lower form twice, by up to 0.015 eV/Å (4%), and once missed the first search's, by 0.07 eV/Å (12%). In 58 tests of r²SCAN, PBEsol and RPBE on small cells, these settings gave forces within 0.5% of those at 600 eV with the default cores.", "doubts": ["Some of these results are doubtful; see the notes after them."], "excess_energy_eV_per_ang": {"r²SCAN": 1.764, "HSE06": 1.812, "dielectric-dependent r²SCAN hybrid": 1.823}, "agreement": "They span 0.059 eV/Å, or 3% of their mean size.", "in_r²SCAN": {"core_energy_eV_per_ang": 0.545, "elastic_energy_eV_per_ang": 1.22, "prefactor_K_eV_per_ang": 0.859, "excess_volume_ang3_per_ang": 2.4, "crystal": {"lattice_ang": {"a": 4.785}, "stiffness_GPa": {"C11": 289, "C12": 66, "C44": 157}}}, "forms": {"energy_over_r²SCAN's_lowest_form_eV_per_ang": {"glide set, with a 5/7 ring and a single period (rings as seen along the line)": {"r²SCAN": 0.0, "HSE06": 0.0, "dielectric-dependent r²SCAN hybrid": 0.0}, "another bonding, which relaxed from the start 'shuffle set, reconstructed', split or spread over 6 Å": {"r²SCAN": 0.151, "HSE06": 0.161, "dielectric-dependent r²SCAN hybrid": 0.166}, "another bonding, which relaxed from the start 'shuffle set, with a fivefold column'": {"r²SCAN": 0.277, "HSE06": 0.332, "dielectric-dependent r²SCAN hybrid": 0.305}}, "agreement": "No method puts another form more than 0.005 eV/Å below r²SCAN's lowest.", "caution": "Some of these results are doubtful; see the notes after them.", "starts_that_gave_no_form_of_their_own": {"glide set, with a 5/7 ring and its core atoms paired along the line": "It became like the form: glide set, with a 5/7 ring and a single period (rings as seen along the line)."}, "notes_on_the_results": {"caution": ["The forms' two cores ended from 16 to 19 Å apart along x. The elastic term makes up for that only roughly: one 60° core of Si differed by 0.06 eV/Å (18%) between 17 and 21 Å."]}}, "Kohn_Sham_levels": {"about": "In eV above the perfect crystal's valence edge, as the potential at the atoms farthest from the cores places it, and at the mesh's k-points. They include the shifts from the array's strain. Where has_gap is false, bands overlap or are partly filled. bands has up to four filled and four empty ones that reach into the gap (in a magnetic cell each is one spin's), each as its lowest and highest level, its filling, and at its end nearest mid-gap its shares within 2.3 bonds of the B core and the As core (where an even spread gives 0.11).", "r²SCAN": {"crystal's_gap": 1.4, "highest_filled_level": 0.47, "lowest_empty_level": 0.56, "has_gap": false, "sum_of_the_moments'_sizes_muB": 0.82}, "HSE06": {"crystal's_gap": 1.84, "highest_filled_level": 0.77, "lowest_empty_level": 0.77, "has_gap": false, "sum_of_the_moments'_sizes_muB": 0.42, "bands": [[-0.45, 0.11, 1.0, 0.14, 0.07], [-0.45, 0.11, 1.0, 0.14, 0.07], [-0.45, 0.54, 1.0, 0.87, 0.0], [-0.45, 0.84, 0.75, 0.0, 0.84], [0.77, 1.38, 0.25, 0.86, 0.0], [1.12, 1.79, 0.0, 0.85, 0.0], [1.3, 1.56, 0.0, 0.08, 0.1], [1.3, 1.8, 0.0, 0.07, 0.1]]}, "dielectric-dependent r²SCAN hybrid": {"crystal's_gap": 1.9, "highest_filled_level": 0.71, "lowest_empty_level": 0.71, "has_gap": false, "sum_of_the_moments'_sizes_muB": 0.44}}, "structure_in_r²SCAN": {"about": "z is along the line, and y normal to {111}. The atoms nearest to a core are given as element, x, y and z in Å from its middle, and Löwdin charge in e (less the cell's mean). Atoms count as bonded within 1.2 times the crystal's bond, and like ones that share no unlike neighbour within 1.22 times their covalent radii's sum and 1.4 bonds (1.5 if both lack a neighbour). A core is named after the element of most of its oddly bonded atoms.", "cell_ang": [[16.06, -16.69, -0.78], [19.15, 16.69, 0.57], [0.0, 0.0, 6.77]], "B core": {"period_ang": 3.38, "in_6.77_ang_of_line": {"rings_of_3_4_5_or_7_atoms": {"5": 2, "7": 6}, "atoms_without_their_four_usual_neighbours": {"B bonded to 2 As and 1 B": 2, "B bonded to 3 As and 1 B": 2}}, "shortest_and_longest_bonds_ang": {"B–As": [1.98, 2.27], "B–B": [1.67, 1.67]}, "least_and_greatest_bond_angle_deg": [97, 141], "least_and_greatest_Voronoi_volume_percent_over_the_crystal's": [-10.1, 16.4], "electron's_potential_energy_around_it_over_the_far_atoms'_eV": 0.04, "atoms": ["B -0.47 0.50 5.39 -0.28", "B -0.47 0.50 2.01 -0.28", "B 1.11 0.37 5.92 -0.53", "B 1.11 0.37 2.54 -0.53", "As 1.93 -0.51 0.80 0.58", "As 1.93 -0.51 4.19 0.58", "As -2.16 -0.56 1.89 0.56", "As -2.16 -0.56 5.27 0.56", "As -0.89 2.38 4.76 0.62", "As -0.89 2.38 1.37 0.62", "As 1.76 2.34 6.17 0.61", "As 1.76 2.34 2.79 0.61", "B 1.54 -2.60 4.08 -0.52", "B 1.54 -2.60 0.70 -0.52", "B -1.77 -2.63 2.09 -0.53", "B -1.77 -2.63 5.48 -0.53", "B 0.93 3.11 1.15 -0.64", "B 0.93 3.11 4.53 -0.64", "B -3.26 0.11 0.13 -0.55", "B -3.26 0.11 3.52 -0.55", "As -0.63 -3.25 0.48 0.49", "As -0.63 -3.25 3.86 0.49", "B -1.86 3.01 6.48 -0.61", "B -1.86 3.01 3.09 -0.61"]}, "As core": {"period_ang": 3.38, "in_6.77_ang_of_line": {"rings_of_3_4_5_or_7_atoms": {"5": 2, "7": 6}, "atoms_without_their_four_usual_neighbours": {"As bonded to 1 As and 2 B": 2, "As bonded to 1 As and 3 B": 2}}, "shortest_and_longest_bonds_ang": {"B–As": [1.99, 2.39], "As–As": [2.44, 2.44]}, "least_and_greatest_bond_angle_deg": [86, 137], "least_and_greatest_Voronoi_volume_percent_over_the_crystal's": [-8.2, 24.0], "electron's_potential_energy_around_it_over_the_far_atoms'_eV": -0.01, "atoms": ["As 0.44 -1.10 3.70 0.23", "As 0.44 -1.10 0.32 0.23", "As -1.70 -1.07 5.91 0.51", "As -1.70 -1.07 2.52 0.51", "B 2.12 -0.20 3.14 -0.56", "B 2.12 -0.20 6.52 -0.56", "As 1.60 1.84 2.94 0.53", "As 1.60 1.84 6.32 0.53", "B -2.46 -0.20 0.85 -0.57", "B -2.47 -0.20 4.23 -0.57", "B 0.45 2.46 4.56 -0.47", "B 0.45 2.46 1.17 -0.47", "As -1.84 1.84 4.35 0.48", "As -1.84 1.84 0.96 0.48", "B 0.72 -3.10 3.70 -0.63", "B 0.72 -3.10 0.32 -0.63", "As 3.18 -0.88 4.92 0.58", "As 3.18 -0.88 1.54 0.58", "B -2.03 -3.07 2.30 -0.63", "B -2.03 -3.07 5.68 -0.63", "B -2.80 2.61 2.65 -0.53", "B -2.80 2.61 6.03 -0.53"]}}, "notes_on_the_results": {"doubts": ["In r²SCAN this cell has little or no gap, so its energy and structure may depend on the few k-points along the line, and a hybrid's gap or moments there can be false.", "The DFT code warned of unstable_filling in the dielectric-dependent r²SCAN hybrid."]}, "run_times": ["r²SCAN relaxations of a clean dipole's atoms and cell, in the DFT code, 4 runs (288 atoms): 723 to 2,844 s each on 8 vCPUs (AMD EPYC).", "r²SCAN band edges of a clean dipole, in the DFT code, 2 runs (288 atoms): 54 to 212 s each on 16 vCPUs (AMD EPYC).", "r²SCAN band edges of a clean dipole, in the DFT code (288 atoms): 38 s on one H200.", "r²SCAN single point of a clean dipole, with a search for lower electronic states, in the DFT code (288 atoms): 496 s on 16 vCPUs (AMD EPYC).", "HSE06 single point of a clean dipole, with a search for lower electronic states, in the DFT code (288 atoms): 22 s on one H200.", "dielectric-dependent r²SCAN hybrid single point of a clean dipole, with a search for lower electronic states, in the DFT code (288 atoms): 40 s on one H200.", "a search for other forms of the cores, with the learned potential PET-MAD, 2 runs (288 atoms): 714 to 767 s each on 16 vCPUs (AMD EPYC).", "r²SCAN single point of the perfect supercell, with a search for lower electronic states, in the DFT code (288 atoms): 108 s on 16 vCPUs (AMD EPYC).", "HSE06 single point of the perfect supercell, with a search for lower electronic states, in the DFT code (288 atoms): 19 s on one H100.", "dielectric-dependent r²SCAN hybrid single point of the perfect supercell, with a search for lower electronic states, in the DFT code (288 atoms): 28 s on one H200."]}